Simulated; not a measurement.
{"film": "amorphous InGaZnO₄ (cooled at 270 K/ps)", "defect": "an added N₂ molecule", "series": "N₂ molecules in amorphous InGaZnO₄ (cooled at 270 K/ps), from site to site", "method": "Plane-wave PAW DFT in our DFT code, at the one k-point (¼, ¼, ¼) and at the film's own fixed lattice. r²SCAN found the structures, with the middle of a smooth cutoff at 330 eV in the searches and then at 540 eV. HSE06, DD-PBE0 and HISS are single points at those structures, at 510 eV. DD-PBE0 has 1/ε∞ = 0.279 of exact exchange, by the film's calculated ε∞, and HISS is a double range-separated hybrid. An even number of electrons was relaxed without spin, and then tested for a lower magnetic state in r²SCAN, but not in the hybrids. \"HSE06, relaxed\" is no single point, but has each structure converged again in HSE06. At each charge DFT relaxed starting structures about the site. Where a first round of those gave a form of the wanted sort, with an even number of electrons, a learned potential proposed more. The lowest form of that sort was taken, which needn't be the lowest in the cell. Where hops were searched, it then settled, step by step, into any lower minimum that it reaches with its charge kept, either over less than 0.2 eV or, if that minimum is no hop away, by a way no higher than its lowest hop. The film wasn't annealed about it. Only whole, neutral N₂ was searched. The first starts lay within about 3.5 Å of the chosen O, and were followed wherever they relaxed to. No dispersion correction was added, which would lower a molecule's energy in the film. Its turning and rattling are treated as harmonic vibrations, which is crude in a wide void. A formation energy counts from the free molecule at rest. The edges are from a 2×2×2 mesh through Γ. Electrons that spread over more than a quarter of the atoms are the band's, and give no value. Atoms' charges and spins, lengths and harmonic wavenumbers are r²SCAN's, the last with all but the defect's own atoms held. A free energy adds the ideal gases, those atoms' modes and an O₂'s spin states, less the chosen O's three modes for each O of the film that those atoms include or replace, and no other change in the film's vibrations or edges. To see whether the glass itself had relaxed, each of r²SCAN's forms was undone and relaxed, which can miss a gain. A form one hop away wasn't, and may include one. It's the end of a hop that was recorded, and others may end lower. In, Ga and Zn count as bonded to O, F or N within 2.65, 2.35 and 2.5 Å, and to Cl within 0.35 more. Two anions are bonded within 2.1 Å, or 2.3 with Cl. A metal's count of O leaves out an added O₂. Its bond to O is broken or made if it passes that length by 0.15 Å on both sides. Coordinates are in Å from the middle of the defect's anions, or from the O that has most of a lone hole, as are a form's distances to the chosen site and to other forms. The film's change leaves out any atom that is added or taken out, with its bonds.", "film's_making": "The film is modelled by 8 cubic, periodic and stoichiometric cells of 168 atoms, with no surface and no hydrogen of their own. A learned potential cooled each from a melt, at 270 K/ps from 1,900 to 700 K, at no pressure. r²SCAN relaxed the cells to zero pressure, though a cube keeps a shear stress of about 1 GPa, and aged them: it put a vacancy (neutral, and +2) or a proton at each O, or a hydride beside each metal atom, relaxed, undid that and relaxed again, and kept any form that was over 0.04 eV lower with no O–O or metal–metal bond. A wider search can still find lower ones. A sputtered or ALD film isn't made so, and its structure may differ.", "known_errors": "At 30 sites of ten such defects in three compositions, r²SCAN's search was repeated with up to twice the starts and other random shakes. Of their 55 forms, 51 kept their energy within 0.05 eV. The other four differed by 0.3 to 0.5 eV (20 to 35% of r²SCAN's mean gap), two each way, so a search can miss a lower form. In cells four times as large, relaxed again in r²SCAN at the lower cutoff and with no new search, 55 formation energies moved by 0.13 eV, and 39 levels by 0.12 (root mean squares; both about 9% of that gap). Those of charged added O, of two holes and of two trapped electrons moved by up to 0.5. At the same structures, 16 r²SCAN levels differed in VASP by 0.04 eV, and 47 formation energies by 0.08 (root mean squares; 3 and 6% of that gap).", "lab_check": "No energy or level of this defect in an amorphous film was compared with a measurement, so those and their trends with composition are unchecked.", "cell": {"atoms": "In24 Ga24 Zn24 O96", "side_Å": 12.91, "film's_density_g/cm³": 5.75}, "site": "cell 6, site 97, an O that was chosen beside its cell's widest void", "cell's_gap_eV": {"r²SCAN": 1.33, "HSE06": 2.44, "DD-PBE0": 3.42, "HISS": 3.37, "HSE06, relaxed": 2.51}, "charges": [{"charge": "0", "starting_structures": "27", "it_is": "an N₂ molecule", "bonds": ["N–N at 1.095 Å"], "its_anions": [{"atom": "N", "its_metals_(and_how_many_O_each_has)": "none", "Bader_charge_e": -0.04}, {"atom": "N", "its_metals_(and_how_many_O_each_has)": "none", "Bader_charge_e": -0.04}], "from_the_chosen_site_Å": 4.77, "film's_change": {"furthest_move": "O by 1.07 Å", "move_over_0.5_Å": "6 O, 3 In and 1 Zn", "bonds_broken": "6 In–O and 2 Zn–O", "bonds_made": "3 In–O, 1 Ga–O and 2 Zn–O"}, "atoms_within_3.5_Å_xyz": "N -0.11 -0.51 0.15; N 0.11 0.51 -0.15; O -0.99 0.13 2.50; O 1.97 0.87 1.70; O -0.58 0.67 -2.63; O 2.05 -2.13 0.09; O -2.18 -1.67 -1.30; Ga -1.06 -1.12 -2.63; Ga -2.58 0.44 1.71; Zn 0.60 -2.87 1.10; O -2.74 1.55 0.19; Zn 2.80 -0.80 1.33; Zn 2.12 -1.57 -1.82; Ga 1.14 1.32 -2.72; O 0.42 -2.15 -2.47; O -0.58 3.06 1.30; In 0.48 1.57 2.96; In -1.48 3.08 -0.64", "its_own_atoms'_wavenumbers_cm⁻¹": [2375, 276, 234, 221, 148, 99], "formation_energy_eV": {"r²SCAN": 0.91, "HSE06": 1.21, "DD-PBE0": 1.14, "HISS": 0.93, "HSE06, relaxed": 1.19}, "to_add_for_a_free_energy_eV": {"against": "1 bar of N₂"}}], "notes": ["At charge 0, this is the form into which it settled while its hops were searched, 0.20 eV under the first search's lowest in r²SCAN."], "note_on_the_runs": "A run of rough relaxations has up to four, with the time of all and the steps of the longest.", "run_times": ["rough r²SCAN relaxations of a search, in our DFT code, 10 runs (168 to 170 atoms): 93 to 1,161 s each on 4 vCPUs (AMD EPYC, Intel Xeon).", "relaxations with a learned potential, and not DFT (170 atoms): 8 s on one shared H100.", "r²SCAN relaxation and single point, in our DFT code, 5 runs (168 to 170 atoms): 172 to 444 s each on 8 vCPUs (AMD EPYC, AMD EPYC 9755, Intel Xeon).", "single points in HSE06, DD-PBE0, HISS, with the search for lower states, in our DFT code, 2 runs (170 atoms): 47 to 49 s each on one H100.", "HSE06 relaxation and single point, in our DFT code, 2 runs (170 atoms): 25 to 31 s each on one H100.", "r²SCAN force constants by finite differences, in our DFT code, 3 runs (168 to 170 atoms): 185 to 500 s each on 8 vCPUs (AMD EPYC, AMD EPYC 9755).", "the molecule N₂ in each method, with its modes, in our DFT code (2 atoms): 132 s on 8 vCPUs (AMD EPYC).", "rough r²SCAN relaxations of a search, in our DFT code (168 atoms): 38 s on 8 vCPUs (AMD EPYC).", "single points in HSE06, DD-PBE0, HISS, with the search for lower states, in our DFT code (168 atoms): 51 s on one H200.", "HSE06 relaxation and single point, in our DFT code (168 atoms): 21 s on one H200.", "single points in r²SCAN, HSE06, DD-PBE0, HISS, with the search for lower states, in our DFT code (168 atoms): 133 s on one H200.", "single points in HSE06, with the search for lower states, in our DFT code (168 atoms): 43 s on one H200."]}